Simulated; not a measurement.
{"series": "Adsorption of the C2 hydrocarbons on Ir(111), with a quarter layer of O in fcc hollows (2×2)", "what_changes": "the order of the C–C bond", "about": "These values are gathered from the members' own records, and the series may have further members that aren't given here. A pair of members is compared in the methods that have both. The methods disagree on it if two put it in opposite orders, each by more than any stated margin, and it's otherwise too close to tell if one is within that margin. Signs are counted likewise. A percentage is null where the mean size is within the margin. Agreement between methods doesn't show that they're right.", "quantities": [{"quantity": "adsorption energy, in eV", "methods_and_checks": ["Plane-wave PAW DFT, with one adsorbate in a periodic slab's cell. A learned potential proposed the poses, r²SCAN+rVV10 relaxed the best, and the other functionals took its lowest structure, which they relaxed again on metals and left as it was elsewhere, so another form may be lower in them. Each value is for the lowest structure found in which the adsorbate stays whole, counted from the clean slab and the free adsorbate, and is negative for binding. A member that reacted in every start, or in effect in its lowest structure, is missing. Reactions weren't searched for and no barrier was calculated, so a member with no remark on a lower product may be only metastable too. Members can also differ in their cell, as each one's coverage shows, and unlike surfaces in their slab's thickness and in how fully they're ended."], "members": [{"member": "C2H6", "note": "1.0 per nm²; H bonded to the surface's Ir at 2.00 Å; its class is unchecked against measurements", "r²SCAN+rVV10": -0.47, "rev-vdW-DF2": -0.36, "vdW-DF2": -0.28, "RPBE": -0.02}, {"member": "C2H4", "note": "1.0 per nm²; C bonded to the surface's Ir at 2.19 Å; its class is unchecked against measurements", "r²SCAN+rVV10": -1.42, "rev-vdW-DF2": -1.2, "vdW-DF2": -0.6, "RPBE": -0.39}, {"member": "C2H2", "note": "1.0 per nm²; C bonded to the surface's O at 1.26 Å, with 2 Ir–O bonds of the slab opened; its class is unchecked against measurements", "r²SCAN+rVV10": -3.11, "rev-vdW-DF2": -2.92, "vdW-DF2": -1.8, "RPBE": -2.32}], "agreement": {"margin": 0.05, "all methods": {"on_each_member's_sign": {"agree": 2, "disagree": 0, "too_close_to_tell": 1}, "on_each_pair's_order": {"agree": 3, "disagree": 0}}, "rev-vdW-DF2 against r²SCAN+rVV10": {"on_each_member's_sign": {"agree": 3, "disagree": 0}, "on_each_pair's_order": {"agree": 3, "disagree": 0}, "mean_difference": 0.173, "mean_absolute_difference_as_percent_of_the_mean_size": 10.4, "mean_absolute_difference_in_changes_between_members_as_percent_of_their_mean_size": 4.2}, "vdW-DF2 against r²SCAN+rVV10": {"on_each_member's_sign": {"agree": 3, "disagree": 0}, "on_each_pair's_order": {"agree": 3, "disagree": 0}, "mean_difference": 0.773, "mean_absolute_difference_as_percent_of_the_mean_size": 46.4, "mean_absolute_difference_in_changes_between_members_as_percent_of_their_mean_size": 42.4}, "RPBE against r²SCAN+rVV10": {"on_each_member's_sign": {"agree": 2, "disagree": 0, "too_close_to_tell": 1}, "on_each_pair's_order": {"agree": 3, "disagree": 0}, "mean_difference": 0.757, "mean_absolute_difference_as_percent_of_the_mean_size": 45.4, "mean_absolute_difference_in_changes_between_members_as_percent_of_their_mean_size": 22.0}}}]}